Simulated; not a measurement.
{"reaction": "SiCl4 + CH3C(O)OH → SiCl3OC(CH3)(O) + HCl", "what": "Protolysis in the gas: the CH3C(O)O of CH3C(O)OH takes the place of Cl on Si, and that leaves with its H.", "about": "One reaction of two uncharged molecules in the gas. The first is a precursor for atomic layer or chemical vapour deposition, a fragment of one or the product of its earlier exchanges, and the other a co-reactant, etchant, by-product or radical that it may meet. Such reactions run where doses overlap, and are only analogues of those on a surface. The reaction was listed by rule, so the same pair may react faster in another way, and its molecules may never have been made. Each is taken as a monomer, though some, such as BH3 and many of Al's, dimerise. Formulas show which atoms are joined, and no multiple bonds.", "method": {"program": "PySCF 2.15.1, in Gaussian basis sets with density fitting. Elements beyond Kr have scalar-relativistic core potentials, and lighter ones no relativity.", "search": "The learned potential OrbMol-v2 searched each molecule's shapes, conformers and spins. It sought the path from random guesses with the bonds half made, and by drawing the free molecules together, and followed each saddle down on both sides. Isomers of one complex are taken to interconvert freely.", "structures": "The lowest few forms of each molecule and the lowest path's saddles were relaxed in ωB97X-D3(BJ), in def2-TZVP with def2-SVP on C and H. So were that path's intermediates, and the reactants' complex and the deepest one where the potential binds them by over 34 kJ/mol, in one whole spin. That functional also gave the harmonic vibrations (by finite differences), the dipoles, the Mayer bond orders and the Hirshfeld charges, whose free atoms are spherical, spin-restricted Hartree–Fock ones.", "energies": "Single points on those structures in def2-TZVPD, with no counterpoise correction. ωB97M-V is the main method, and each molecule has the spin that is lowest in it. Open shells are unrestricted, and so is a singlet saddle, pair's complex or molecule with a partly filled d shell, where ωB97X-D3(BJ) finds that lower. Those states were tested for stability only in that functional, from which the others start. The d⁰ molecules of Cr, Ru and Os were tested too, unless a doubt says otherwise, but are taken as open shells only where all four functionals prefer that by 8 kJ/mol or more, since exact exchange favours it. Other singlet molecules are restricted and untested. r²SCAN has no exact exchange, and usually puts barriers too low. Spin–orbit coupling is left out, but for the levels of free O, OH and halogen atoms, which are from separate first-order PBE0 runs in our DFT code.", "CCSD(T)": "On restricted Hartree–Fock orbitals with a frozen core, in def2-TZVPP, plus MP2's change on going to def2-QZVPP. It isn't extrapolated to a complete basis. Transition metals' outer s and p shells, and the d shells of Ga to Br and In to I, are correlated in these valence bases with no counterpoise correction, which overbinds their saddles and complexes (by up to 26 kJ/mol, or 39%, in a few tests in MP2).", "thermal_terms": "Ideal gases at 1 bar, of rigid rotors with unscaled harmonic vibrations, each in one conformer. The entropy of modes under about 100 cm⁻¹ is damped by Grimme's formula. All the methods share these terms.", "rates": "Transition-state theory from the free reactants over each saddle, with Eckart's tunnelling. That is in series with their meeting, as hard spheres 5 Å across, and with the products' parting, by detailed balance with such a meeting (or for a single product, with its falling apart at kT/h). They're forward rates, in the limit of high pressure, with any complex in a steady state. An error of 10 kJ/mol changes one eightfold at 300 °C. The shared entropies' error can be tenfold too, and isn't in the spread."}, "known_errors": ["Against measurements on small molecules, ωB97M-V missed three of our five marks. Its reaction enthalpies are off by 7 kJ/mol on average (8%) in 27 cases with no transition metal, which passed, and by 20 (24%) in 14 with one, which missed. Its 16 rates of abstraction are off threefold on average, which passed. Its 12 other rates are off twentyfold, and their changes between like cases by 106%, which missed. The worst are its only two of transition metals: Ti(NMe2)4 with NH3 is ten million times too slow, for no known reason, and Fe(CO)4 with H2, which changes spin, 20,000 times too fast. Its 20 activation energies are off by 7 kJ/mol (42%), which missed. In that order CCSD(T), which lacks that Ti case, is off by 6%, 16%, elevenfold, eightfold and 21%. Four more cases have no calculated rate. Nearly all the rates are of silanes and germanes, and none is of Mo, W, Ru, Rh or Ir, nor of an exchange between centres, a silylation, an addition to an oxo or a transfer of O.", "In 47 random cases with a rate, most of them small, a separate search from other random starts gave one over ten times higher in 1 (2%), by 300,000 times, and over ten times lower in 2.", "DFT refines only the potential's lowest saddle for a stage, unless that fails. "], "molecules": {"SiCl4": {"spin": "singlet", "reacting_bonds": ["Si–Cl 2.02 Å, order 1.25"], "charges_e": ["Si +0.34"], "dipole_D": 0.01, "symmetry_number": 12}, "CH3C(O)OH": {"spin": "singlet", "reacting_bonds": ["H–O 0.97 Å, order 0.95"], "dipole_D": 1.77, "symmetry_number": 1}, "SiCl3OC(CH3)(O)": {"spin": "singlet", "reacting_bonds": ["Si–O 1.65 Å, order 1.11; summed over that group's 2 donor atoms, 1.18"], "charges_e": ["Si +0.41"], "dipole_D": 2.56, "symmetry_number": 1}, "HCl": {"spin": "singlet", "reacting_bonds": ["H–Cl 1.28 Å, order 0.99"], "dipole_D": 1.26, "symmetry_number": 1}}, "reaction_enthalpy_at_298_K_kJ_mol": {"ωB97M-V": -3.1, "PW6B95-D3(BJ)": 0.3, "PBE0-D3(BJ)": 5.0, "r²SCAN-D4": -0.9, "CCSD(T)": -6.9, "range": "11.9 kJ/mol, of values near zero", "signs": "differ"}, "of_which_zero_point_kJ_mol": -11.7, "reaction_entropy_at_298_K_J_mol_K": -11.3, "ωB97M-V_reaction_free_energy_at_1_bar_kJ_mol": {"100 °C": 1.6, "200 °C": 3.2, "300 °C": 4.8, "400 °C": 6.3}, "paths": [{"whole_spin": "singlet", "tries": 192, "path": "The lowest found. A lower one may exist.", "stages": [{"saddle_between": "the reactants' complex and the products' complex, by descents in DFT", "imaginary_mode_cm-1": "226i", "enthalpy_over_the_free_reactants_at_298_K_kJ_mol": {"ωB97M-V": 56.4, "PW6B95-D3(BJ)": 58.2, "PBE0-D3(BJ)": 50.3, "r²SCAN-D4": 44.9, "CCSD(T)": 66.2, "range": "21.3 kJ/mol, 39% of their mean size", "signs": "agree"}, "of_which_zero_point_kJ_mol": -5.7, "entropy_at_298_K_J_mol_K": -170.1, "parting": ["Si–Cl 2.56 Å, order 0.51", "H–O 1.15 Å, order 0.54"], "forming": ["Si–O 1.72 Å, order 0.90", "H–Cl 1.61 Å, order 0.47"], "charge_on_the_first_reactants_atoms_e": -0.24, "structure_Å": "Cl 0.00 0.00 0.00; Si 0.39 1.29 -1.51; Cl 0.39 -0.09 -3.08; Cl 0.61 3.00 0.38; Cl -0.97 2.60 -2.26; C 3.91 2.71 -2.84; H 4.57 1.95 -2.40; H 3.62 2.34 -3.84; H 4.41 3.67 -2.91; C 2.68 2.81 -2.00; O 2.03 1.71 -1.80; O 2.34 3.92 -1.52; H 1.54 3.73 -0.71"}]}], "rates": {"°C": [100, 200, 300, 400], "log10_rate_constant_cm3_per_molecule_and_s": {"ωB97M-V": [-23.3, -21.5, -20.3, -19.5], "PW6B95-D3(BJ)": [-23.5, -21.7, -20.5, -19.6], "PBE0-D3(BJ)": [-22.4, -20.8, -19.8, -19.0], "r²SCAN-D4": [-21.7, -20.2, -19.3, -18.6], "CCSD(T)": [-24.6, -22.6, -21.2, -20.2], "range": [2.9, 2.4, 1.9, 1.6]}, "ωB97M-V_log10_chance_per_collision": [-13.8, -12.1, -10.9, -10.1], "ωB97M-V_limited_at_300_°C_by": "a saddle", "ωB97M-V_tunnelling_factor_at_the_highest_saddle": [1.0, 1.0, 1.0, 1.0]}, "doubts": ["Some of these results are doubtful; see the notes after them."], "notes_on_the_results": {"doubts": ["On the potential the singlet saddle's descent towards the reactants stops in a strained form, about 57 kJ/mol over them. The way between the two wasn't sought, so the barrier may be higher."]}, "run_times": ["search over shapes, conformers and spins, with the learned potential OrbMol-v2, 4 runs (2 to 11 atoms): 10 to 40 s each on 4 vCPUs (AMD EPYC, Intel Xeon).", "ωB97X-D3(BJ) relaxations and vibrations, and single points in four functionals, in PySCF, 2 runs (5 to 11 atoms): 105 to 605 s each on 8 vCPUs (AMD EPYC).", "ωB97X-D3(BJ) relaxations and vibrations, and single points in four functionals, in PySCF, 2 runs (2 to 8 atoms): 8 to 142 s each on 4 vCPUs (AMD EPYC).", "search for a reaction's path, with the learned potential OrbMol-v2, 2 runs (13 atoms): 142 to 533 s each on 16 vCPUs (AMD EPYC, Intel Xeon).", "ωB97X-D3(BJ) saddle search and vibrations, and single points in four functionals, in PySCF (13 atoms): 1,854 s on 8 vCPUs (AMD EPYC).", "CCSD(T) in a triple-zeta basis, and MP2 in that and a quadruple-zeta one, in PySCF (13 atoms): 2,327 s on 32 vCPUs (Intel Xeon).", "CCSD(T) in a triple-zeta basis, and MP2 in that and a quadruple-zeta one, in PySCF, 2 runs (5 to 8 atoms): 94 to 164 s each on 8 vCPUs (AMD EPYC).", "CCSD(T) in a triple-zeta basis, and MP2 in that and a quadruple-zeta one, in PySCF (11 atoms): 1,500 s on 16 vCPUs (AMD EPYC).", "CCSD(T) in a triple-zeta basis, and MP2 in that and a quadruple-zeta one, in PySCF (2 atoms): 4 s on 4 vCPUs (AMD EPYC)."]}